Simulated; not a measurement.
{"material": "P6/mmm YB₂(10-11) on P4/mmm K₂PdCl₄(001)", "family": "metals on semiconductors and insulators", "design": {"substrate": "K2PdCl4", "film": "YB2", "fit": 1}, "method": "One abrupt interface between two stoichiometric slabs in vacuum, at 0 K, with the film strained to the substrate. Indices are on the axes of each space group's standard setting. Each crystal was relaxed beforehand in r²SCAN+rVV10 in VASP. The learned potential PET-MAD ranked its faces and endings, and with D3 chose the arrangement, and but for magnetic metals and some other magnets set the film's thinning and inner displacements and each slab's far face, which DFT holds as they are. r²SCAN+rVV10 in our DFT code (PAW, 480 eV, dipole correction) relaxed up to 6 Å on each side of the interface, and the same atoms of each slab alone, for up to three pairs of endings. The values are those of the pair with the highest work of separation less the cost of its two cuts, which is the potential's less what the bare slabs gain in DFT. Band edges are those of the unstrained bulk crystals in HSE06, plus any spin–orbit shift from r²SCAN in VASP, lined up by the atoms' potentials in each slab's middle, and followed to the interface along any field there.", "check_against_measurements": {"summary": "The barriers were compared with published measurements on 249 pairs, whatever face was measured and with a pair's two barriers related by its measured gap, and were 0.45 eV off for electrons and 0.53 for holes (root mean square), with the largest misses on wide gaps. Their differences between two substrates under one metal beat predicting none, though for electrons only narrowly without the gaps of over 5 eV, but those between two metals on one substrate didn't: they were 0.44 eV off against 0.38, though 70% of those measured at 0.2 eV or more had the right sign. The works were compared with those of 62 pairs, mostly from liquid drops on ceramics or glass and then raised by 28% (the median by which the solid metals' calculated surface energies exceed their liquids' measured surface tensions), and were 0.76 J/m² too high on average, most of all on nitrides, SiC and diamond, and their differences were worse than predicting none (1.04 against 0.54 J/m²). The dipole is unchecked. Where two metals' barriers were calculated to differ by 0.65 eV or more, the measured difference was typically a third of that, so a ranking of metals is the calculation's, and may not hold in real contacts. The 25 electron barriers that were calculated at 0.6 eV or less, with 1.5 eV or more for holes, were 0.5 eV too low on average. About a fifth of the library was added after this comparison: most of its magnets, ordered alloys and semimetals, every crystal of over 24 atoms, and those with Pr, Nd or a noble gas. Eleven electron barriers with those metals, seven of them Cr's, were then 0.77 eV off, or 0.43 without Cr on BN, which was 2.2 eV too low. Three more were stopped unfinished.", "properties": {"electron barrier": {"bar": "missed, with an error in a change of substrate of 0.63 eV, against a bar of 0.40 and 1.31 for predicting no change", "least_change_taken_as_resolved": "0.65 eV"}, "hole barrier": {"bar": "missed, with an error in a change of substrate of 0.80 eV, against a bar of 0.40 and 1.71 for predicting no change", "least_change_taken_as_resolved": "0.8 eV"}}, "failed": {"a barrier's change between two metals on one substrate": "an error of 0.44 eV, against a bar of 0.40 and 0.38 for predicting no change", "work of separation": "an error in a change of 1.04 J/m², against a bar of 0.45 and 0.54 for predicting no change"}}, "warnings": ["Nothing tests whether the two crystals would react, or whether this interface could be grown. Other faces, endings or oxygen contents can give very different values."], "caution": "Some of these results are doubtful; see the notes after them.", "substrate": {"formula": "K2PdCl4", "space_group": "P4/mmm", "lattice_lengths_A": [7.004, 7.004, 4.011], "face": "(001)", "cells_in_the_ending": 1, "outer_planes_before_relaxing": "K, PdCl₄ at 2.0 Å", "hse06_gap_eV": 3.05, "r2scan_rvv10_gap_without_spin_orbit_coupling_eV": 1.65, "spin_orbit_coupling_included": true, "bare_ionisation_energy_eV": 5.34, "bare_electron_affinity_eV": 2.29}, "film": {"formula": "YB2", "space_group": "P6/mmm", "lattice_lengths_A": [3.296, 3.296, 3.86], "face": "(10-11)", "cells_in_the_ending": 1, "outer_planes_before_relaxing": "B, Y at 0.4 Å, B at 0.8 Å, B at 2.3 Å", "note": "The lattice lengths are the unstrained crystal's, and the bare levels the strained film's.", "bare_work_function_eV": 3.31}, "fit": "3 cells of YB₂(10-11) on 1 of K₂PdCl₄(001), with [01-1-1] along [100], in 49.1 Å² and 89 atoms; the film is strained by +3.2% and +0.2% in the plane and −0.5% along its normal", "values": {"electron_barrier_eV": 0.25, "hole_barrier_eV": 2.8, "work_of_separation_J_per_m2": 2.03, "shortest_distance_across_A": 2.16, "interface_dipole_eV": 0.78}, "standard_errors": {"electron_barrier_eV": 0.2, "hole_barrier_eV": 0.2, "interface_dipole_eV": 0.2}, "definitions": {"electron_barrier_eV": "The substrate's conduction edge less the Fermi level.", "hole_barrier_eV": "The Fermi level less the substrate's valence edge.", "work_of_separation_J_per_m2": "The energy to part the interface into two relaxed slabs, with the film still strained.", "shortest_distance_across_A": "The shortest distance between an atom of the substrate and one of the film.", "interface_dipole_eV": "How far joining raises the film's levels against the substrate's, from where a common vacuum level puts them.", "standard_errors": "Rough allowances for tied endings, a field in a slab, charge in r²SCAN's bands or a semimetal's gap on the k-mesh. They aren't statistical, and leave out the method's own error."}, "search": ["the learned potential PET-MAD, with D3's dispersion, relaxed 32 placings, and has a work of separation of 2.00 J/m² for this one", "K₂PdCl₄ ends, before relaxing and in one cell of its face, in K, PdCl₄ at 2.0 Å", "YB₂ ends, before relaxing and in one cell of its face, in B, Y at 0.4 Å, B at 0.8 Å, B at 2.3 Å"], "other_endings": [], "bonding": "shortest distance across 2.16 Å (B–Pd, the film's atom first); contacts within 1.17 times their covalent radii and 0.7 Å of both atoms' shortest: B–Pd 6.1 per nm² at 2.16–2.44 Å, Y–Cl 12.2 per nm² at 2.73–2.85 Å", "structure": {"cell_A": [[7.004, 0.0, 0.0], [0.0, 7.004, 0.0], [0.0, 0.0, 46.08]], "symbols": "K Pd Cl Cl Cl Cl K K Pd Cl Cl Cl Cl K K Pd Cl Cl Cl Cl K K Pd Cl Cl Cl Cl K K Pd Cl Cl Cl Cl K B Y B B Y B B Y B B Y B B Y B B Y B B Y B B Y B B Y B B Y B B Y B B Y B B Y B B Y B B Y B B Y B B Y B B Y B", "substrate_atoms": 35, "positions_from_the_learned_potential_A": [[0.01, 3.5, 6.83], [7.0, 7.0, 8.57], [5.36, 5.36, 8.53], [1.64, 1.63, 8.53], [1.64, 5.36, 8.54], [5.36, 1.63, 8.51], [7.0, 3.5, 10.6], [3.5, 0.0, 10.49], [0.0, 0.0, 12.57], [5.37, 5.37, 12.57], [1.64, 1.64, 12.57], [1.64, 5.37, 12.57], [5.37, 1.64, 12.57], [0.0, 3.5, 14.57], [3.5, 0.0, 14.57], [0.0, 0.0, 16.58], [5.37, 5.37, 16.58], [1.64, 1.64, 16.58], [1.64, 5.37, 16.58], [5.37, 1.64, 16.58], [0.0, 3.5, 18.58], [3.5, 0.0, 18.58], [0.0, 0.0, 20.59], [5.37, 5.37, 20.59], [1.64, 1.64, 20.59], [1.64, 5.37, 20.59], [5.37, 1.64, 20.59], [0.27, 3.4, 22.46], [3.29, 0.1, 22.48], [3.19, 4.04, 25.7], [0.36, 2.5, 25.82], [4.23, 1.03, 25.34], [3.55, 3.74, 23.27], [1.34, 6.05, 25.18], [5.58, 5.6, 24.42], [0.61, 2.31, 39.24], [3.36, 1.9, 39.25], [1.4, 3.86, 38.82], [2.81, 0.11, 37.22], [0.9, 2.03, 36.81], [3.59, 1.66, 36.51], [2.78, 2.48, 34.94], [0.81, 4.44, 34.57], [1.19, 1.73, 34.19], [0.36, 2.56, 32.67], [3.08, 2.18, 32.29], [1.12, 4.14, 31.92], [2.63, 0.28, 30.35], [0.64, 2.27, 30.05], [3.39, 1.83, 29.59], [2.55, 2.67, 28.19], [2.94, 6.93, 27.45], [1.05, 1.83, 27.61], [2.95, 4.65, 39.24], [5.69, 4.23, 39.25], [3.73, 6.19, 38.82], [5.14, 2.45, 37.22], [3.23, 4.36, 36.81], [5.93, 4.0, 36.51], [5.11, 4.82, 34.94], [3.15, 6.78, 34.57], [3.53, 4.06, 34.19], [2.7, 4.89, 32.67], [5.41, 4.51, 32.29], [3.45, 6.47, 31.92], [4.97, 2.62, 30.35], [3.0, 4.6, 30.05], [5.77, 4.18, 29.63], [4.95, 5.05, 28.14], [5.18, 2.37, 27.56], [3.36, 4.25, 27.65], [5.28, 6.98, 39.24], [1.02, 6.57, 39.25], [6.07, 1.52, 38.82], [0.47, 4.78, 37.22], [5.57, 6.69, 36.81], [1.26, 6.33, 36.51], [0.44, 0.15, 34.94], [5.48, 2.11, 34.57], [5.86, 6.4, 34.19], [5.03, 0.22, 32.67], [0.74, 6.85, 32.29], [5.79, 1.81, 31.92], [0.32, 4.95, 30.36], [5.3, 6.96, 30.09], [1.08, 6.52, 29.62], [0.23, 0.34, 28.16], [0.65, 4.67, 27.57], [5.8, 6.5, 27.74]], "relaxed_positions_A": [[0.01, 3.5, 6.83], [7.0, 7.0, 8.57], [5.36, 5.36, 8.53], [1.64, 1.63, 8.53], [1.64, 5.36, 8.54], [5.36, 1.63, 8.51], [7.0, 3.5, 10.6], [3.5, 0.0, 10.49], [0.0, 0.0, 12.57], [5.37, 5.37, 12.57], [1.64, 1.64, 12.57], [1.64, 5.37, 12.57], [5.37, 1.64, 12.57], [0.0, 3.5, 14.57], [3.5, 0.0, 14.57], [0.0, 0.0, 16.58], [5.37, 5.37, 16.58], [1.64, 1.64, 16.58], [1.64, 5.37, 16.58], [5.37, 1.64, 16.58], [0.0, 3.5, 18.58], [3.5, 0.0, 18.58], [0.0, 0.0, 20.59], [5.37, 5.37, 20.59], [1.64, 1.64, 20.59], [1.64, 5.37, 20.59], [5.37, 1.64, 20.59], [0.28, 3.39, 22.38], [3.17, 0.3, 22.64], [2.68, 2.88, 26.05], [-0.22, 3.15, 25.33], [4.6, 0.73, 25.39], [3.14, 3.38, 23.67], [1.48, 6.23, 25.2], [5.38, 5.33, 24.12], [0.64, 2.41, 39.23], [3.39, 2.0, 39.24], [1.43, 3.95, 38.8], [2.84, 0.21, 37.21], [0.92, 2.12, 36.8], [3.62, 1.76, 36.5], [2.8, 2.58, 34.93], [0.84, 4.54, 34.56], [1.22, 1.82, 34.18], [0.39, 2.65, 32.66], [3.11, 2.27, 32.28], [1.17, 4.22, 31.89], [2.68, 0.36, 30.36], [0.68, 2.37, 30.04], [3.49, 1.88, 29.63], [2.65, 2.72, 28.21], [2.97, 7.05, 27.48], [1.17, 1.93, 27.71], [2.98, 4.74, 39.23], [5.72, 4.33, 39.24], [3.76, 6.29, 38.8], [5.17, 2.54, 37.21], [3.26, 4.46, 36.8], [5.96, 4.09, 36.5], [5.14, 4.91, 34.93], [3.18, 6.87, 34.56], [3.56, 4.16, 34.18], [2.73, 4.99, 32.66], [5.44, 4.61, 32.28], [3.5, 6.54, 31.9], [5.02, 2.69, 30.35], [3.03, 4.7, 30.01], [5.82, 4.26, 29.6], [5.0, 5.07, 28.08], [5.34, 2.37, 27.53], [3.44, 4.23, 27.62], [5.31, 7.08, 39.23], [1.05, 6.66, 39.24], [6.1, 1.62, 38.8], [0.5, 4.88, 37.21], [5.59, 6.79, 36.8], [1.29, 6.43, 36.5], [0.47, 0.24, 34.93], [5.51, 2.2, 34.56], [5.89, 6.49, 34.18], [5.06, 0.32, 32.66], [0.77, 6.94, 32.28], [5.84, 1.88, 31.9], [0.34, 5.04, 30.34], [5.33, 7.04, 30.06], [1.12, 6.58, 29.61], [0.31, 0.4, 28.12], [0.72, 4.68, 27.44], [5.87, 6.51, 27.72]], "largest_force_eV_per_A": 0.071}, "notes_on_the_results": {"known_limit": "An outer plane is only partly filled on K₂PdCl₄(001) (which keeps K of a plane of K₂). Such a face's bare levels may be far from a real surface's, and so may the line-up where the crystals hardly bond. The crystals have begun to react or mix, which the values include, where atoms have lost at least half of their shortest bonds to their own crystal and are bonded to the other: 1 Pd of K₂PdCl₄ (from Cl to B) and 1 Cl of K₂PdCl₄ (from Pd to Y). Against measurements of liquid metals on crystals with a gap, this method's works of separation did worse than predicting no change. They are those of ideal, clean faces, and can be many times the measured ones, above all on diamond, SiC and nitrides.", "warnings": ["The Fermi level has reached r²SCAN's own conduction band, whose carriers hold it back, so the barriers are less sure. The edges are read just behind the relaxed atoms.", "The joined cell has rearranged, moving an atom of Pd in K₂PdCl₄ by 5.1 Å, and another search could end elsewhere.", "Alone, the slab of K₂PdCl₄ has rearranged, moving an atom of Cl by 5.0 Å. Its bare levels are that slab's, and the work is measured against it."]}, "run_times": ["structure search with the learned potential PET-MAD and D3 (89 atoms): 172 s on 16 vCPUs (AMD EPYC).", "r²SCAN+rVV10 potentials and edges of a bulk crystal in our DFT code (7 atoms): 6 s on 16 vCPUs (Intel Xeon).", "HSE06 band edges of a bulk crystal in our DFT code (7 atoms): 6 s on 16 vCPUs (AMD EPYC).", "r²SCAN+rVV10 relaxation of a slab in our DFT code, 3 runs (35 to 89 atoms): 15 to 141 s each on 16 vCPUs (AMD EPYC).", "r²SCAN+rVV10 single point of a slab in our DFT code, 3 runs (35 to 89 atoms): 45 to 283 s each on 16 vCPUs (AMD EPYC, Intel Xeon)."]}